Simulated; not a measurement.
{"series": "Diffusion of Mo along the Σ7 (321)[-111] symmetric tilt boundary of metals", "what_changes": "the host", "about": "These values are gathered from the members' own records, and the series may have further members that aren't given here. A pair of members is compared in the methods that have both. The methods disagree on it if two put it in opposite orders, each by more than any stated margin, and it's otherwise too close to tell if one is within that margin. Signs are counted likewise. A percentage is null where the mean size is within the margin. Agreement between methods doesn't show that they're right.", "quantities": [{"quantity": "activation energy in the easiest direction, in eV", "methods_and_checks": ["r²SCAN forms and saddles in the DFT code, from a learned potential's search, with the other methods as single points on those structures, scaled to their own lattices. They're at 0 K, with one defect in a small periodic cell. Each activation energy counts from the lowest state in its own cell, so a boundary that binds the mover can have a higher one than the crystal and still carry more. H, B, C, N and O were made to travel only as interstitials. This sort missed its lab check, of activation energies in metals. Differences between guests in one metal were off by 0.41 eV, or 148% of their measured size. Differences between metals' self-diffusion were off by 0.50 eV, or 54% of their measured size. Most guests' measurements are of the triple product, which includes segregation, and were compared with the route's top over the guest in the perfect crystal. The median of three of our higher-energy boundaries stood for a polycrystal. Each was taken in its easiest direction, though a real polycrystal needs the harder ones too."], "members": [{"member": "Rh (fcc)", "r²SCAN": 1.96, "PBEsol": 2.04, "RPBE": 1.82}, {"member": "Ir (fcc)", "r²SCAN": 2.96, "PBEsol": 3.01, "RPBE": 2.7}], "agreement": {"margin": 0.05, "all methods": {"on_each_member's_sign": {"agree": 2, "disagree": 0}, "on_each_pair's_order": {"agree": 1, "disagree": 0}}, "PBEsol against r²SCAN": {"on_each_member's_sign": {"agree": 2, "disagree": 0}, "on_each_pair's_order": {"agree": 1, "disagree": 0}, "mean_difference": 0.065, "mean_absolute_difference_as_percent_of_the_mean_size": 2.6, "mean_absolute_difference_in_changes_between_members_as_percent_of_their_mean_size": 3.0}, "RPBE against r²SCAN": {"on_each_member's_sign": {"agree": 2, "disagree": 0}, "on_each_pair's_order": {"agree": 1, "disagree": 0}, "mean_difference": -0.2, "mean_absolute_difference_as_percent_of_the_mean_size": 8.1, "mean_absolute_difference_in_changes_between_members_as_percent_of_their_mean_size": 12.0}}}, {"quantity": "segregation energy of the lowest state, in eV (negative where it's bound)", "methods_and_checks": ["r²SCAN forms and saddles in the DFT code, from a learned potential's search, with the other methods as single points on those structures, scaled to their own lattices. They're at 0 K, with one defect in a small periodic cell. Each activation energy counts from the lowest state in its own cell, so a boundary that binds the mover can have a higher one than the crystal and still carry more. H, B, C, N and O were made to travel only as interstitials. This sort missed its lab check, of activation energies in metals. Differences between guests in one metal were off by 0.41 eV, or 148% of their measured size. Differences between metals' self-diffusion were off by 0.50 eV, or 54% of their measured size. Most guests' measurements are of the triple product, which includes segregation, and were compared with the route's top over the guest in the perfect crystal. The median of three of our higher-energy boundaries stood for a polycrystal. Each was taken in its easiest direction, though a real polycrystal needs the harder ones too."], "members": [{"member": "Rh (fcc)", "r²SCAN": -0.03, "PBEsol": -0.03, "RPBE": -0.03}, {"member": "Ir (fcc)", "r²SCAN": -0.01, "PBEsol": -0.01, "RPBE": -0.01}], "agreement": {"margin": 0.05, "all methods": {"on_each_member's_sign": {"agree": 0, "disagree": 0, "too_close_to_tell": 2}, "on_each_pair's_order": {"agree": 0, "disagree": 0, "too_close_to_tell": 1}}, "PBEsol against r²SCAN": {"on_each_member's_sign": {"agree": 0, "disagree": 0, "too_close_to_tell": 2}, "on_each_pair's_order": {"agree": 0, "disagree": 0, "too_close_to_tell": 1}, "mean_difference": 0.0, "mean_absolute_difference_as_percent_of_the_mean_size": null, "mean_absolute_difference_in_changes_between_members_as_percent_of_their_mean_size": null}, "RPBE against r²SCAN": {"on_each_member's_sign": {"agree": 0, "disagree": 0, "too_close_to_tell": 2}, "on_each_pair's_order": {"agree": 0, "disagree": 0, "too_close_to_tell": 1}, "mean_difference": 0.0, "mean_absolute_difference_as_percent_of_the_mean_size": null, "mean_absolute_difference_in_changes_between_members_as_percent_of_their_mean_size": null}}}, {"quantity": "activation energy in the easiest direction less the perfect crystal's, in eV", "methods_and_checks": ["r²SCAN forms and saddles in the DFT code, from a learned potential's search, with the other methods as single points on those structures, scaled to their own lattices. They're at 0 K, with one defect in a small periodic cell. Each activation energy counts from the lowest state in its own cell, so a boundary that binds the mover can have a higher one than the crystal and still carry more. H, B, C, N and O were made to travel only as interstitials. This sort missed its lab check, of activation energies in metals. Differences between guests in one metal were off by 0.41 eV, or 148% of their measured size. Differences between metals' self-diffusion were off by 0.50 eV, or 54% of their measured size. Most guests' measurements are of the triple product, which includes segregation, and were compared with the route's top over the guest in the perfect crystal. The median of three of our higher-energy boundaries stood for a polycrystal. Each was taken in its easiest direction, though a real polycrystal needs the harder ones too."], "members": [{"member": "Rh (fcc)", "r²SCAN": -1.97, "PBEsol": -2.19, "RPBE": -1.87}, {"member": "Ir (fcc)", "r²SCAN": -1.67, "PBEsol": -1.95, "RPBE": -1.67}], "agreement": {"margin": 0.05, "all methods": {"on_each_member's_sign": {"agree": 2, "disagree": 0}, "on_each_pair's_order": {"agree": 1, "disagree": 0}}, "PBEsol against r²SCAN": {"on_each_member's_sign": {"agree": 2, "disagree": 0}, "on_each_pair's_order": {"agree": 1, "disagree": 0}, "mean_difference": -0.25, "mean_absolute_difference_as_percent_of_the_mean_size": 13.7, "mean_absolute_difference_in_changes_between_members_as_percent_of_their_mean_size": 20.0}, "RPBE against r²SCAN": {"on_each_member's_sign": {"agree": 2, "disagree": 0}, "on_each_pair's_order": {"agree": 1, "disagree": 0}, "mean_difference": 0.05, "mean_absolute_difference_as_percent_of_the_mean_size": 2.7, "mean_absolute_difference_in_changes_between_members_as_percent_of_their_mean_size": 33.3}}}, {"quantity": "activation energy of that mover's dilute flux in the easiest direction less the perfect crystal's, in eV (with the segregation energy counted)", "methods_and_checks": ["r²SCAN forms and saddles in the DFT code, from a learned potential's search, with the other methods as single points on those structures, scaled to their own lattices. They're at 0 K, with one defect in a small periodic cell. Each activation energy counts from the lowest state in its own cell, so a boundary that binds the mover can have a higher one than the crystal and still carry more. H, B, C, N and O were made to travel only as interstitials. This sort missed its lab check, of activation energies in metals. Differences between guests in one metal were off by 0.41 eV, or 148% of their measured size. Differences between metals' self-diffusion were off by 0.50 eV, or 54% of their measured size. Most guests' measurements are of the triple product, which includes segregation, and were compared with the route's top over the guest in the perfect crystal. The median of three of our higher-energy boundaries stood for a polycrystal. Each was taken in its easiest direction, though a real polycrystal needs the harder ones too."], "members": [{"member": "Rh (fcc)", "r²SCAN": -2.0, "PBEsol": -2.22, "RPBE": -1.9}, {"member": "Ir (fcc)", "r²SCAN": -1.68, "PBEsol": -1.96, "RPBE": -1.68}], "agreement": {"margin": 0.05, "all methods": {"on_each_member's_sign": {"agree": 2, "disagree": 0}, "on_each_pair's_order": {"agree": 1, "disagree": 0}}, "PBEsol against r²SCAN": {"on_each_member's_sign": {"agree": 2, "disagree": 0}, "on_each_pair's_order": {"agree": 1, "disagree": 0}, "mean_difference": -0.25, "mean_absolute_difference_as_percent_of_the_mean_size": 13.6, "mean_absolute_difference_in_changes_between_members_as_percent_of_their_mean_size": 18.7}, "RPBE against r²SCAN": {"on_each_member's_sign": {"agree": 2, "disagree": 0}, "on_each_pair's_order": {"agree": 1, "disagree": 0}, "mean_difference": 0.05, "mean_absolute_difference_as_percent_of_the_mean_size": 2.7, "mean_absolute_difference_in_changes_between_members_as_percent_of_their_mean_size": 31.3}}}]}